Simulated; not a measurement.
{"material": "a (110) superlattice of perovskite SrTiO₃ and SrZrO₃, with 1 and 1 planes of cations in turn, stress-free", "wanted": "its energy against competing phases", "series": ["a (110) superlattice of perovskite SrTiO₃ and another oxide, with 1 and 1 planes of cations in turn, stress-free: that oxide changes", "a (hkl) superlattice of perovskite SrTiO₃ and SrZrO₃, with 1 and 1 planes of cations in turn, stress-free: the layers' plane changes", "a (110) superlattice of perovskite SrTiO₃ and SrZrO₃, stress-free: the number of planes of each changes"], "method": "Plane-wave PAW DFT in VASP 6.6.1 (a patched build, r10), at 0 K and without spin, in a neutral periodic cell, Sr₈Ti₄Zr₄O₂₄. It has a cutoff of 600 eV, mostly the GW potentials, a correction for Pulay stress, and 8 k-points, moved a quarter of a step off Γ. The learned potential PET-MAD searched for distortions from 34 shaken starts, and PBEsol relaxed its lowest 3 minima and went on from the lowest. Each functional relaxed the atoms and the lattice itself, and went on downhill wherever a vibration at Γ was unstable, alone or with a strain, whose stiffness was taken from the learned potential. So only distortions with this cell's period were tried. Each other phase has its own search and relaxations, in a cell and on a k-mesh of its own. HSE06's energies are for the r²SCAN+rVV10 structures, as PBEsol's on a fine k-mesh plus the hybrid's change from it on a coarse one.", "definitions": "A formula unit is that of the undoped host, SrTiO₃, with its share of any added or missing atoms. Energies have no zero-point or thermal part, and no surfaces. A cell's framework is the bonds of the cations on Ti's sites, up to 1.3 times each one's mean length. The cell counts as its phase while it keeps most of the ideal framework's bonds, gains few others, and keeps roughly its shape, so it may be tilted, distorted, or rebuilt around a dopant. Coordinations are Hoppe's effective ones. Other compounds of these elements, which weren't tried, may lie lower.", "known_errors": ["These energies have no check against measurements for such oxides.", "No superlattice has a check against measurements.", "In four cases, finer k-meshes moved these energies by up to 1.5 meV per formula unit (6% of that difference), and HSE06's by up to 4 meV (1% of that one).", "The learned potential slightly favours polar forms. Of the first 135 cells that were searched again from another seed, two ended lower, by 1 and 4 meV per formula unit. "], "a_formula_unit_could_split_into": {"perovskite SrTiO₃": 0.5, "perovskite SrZrO₃": 0.5}, "its energy over the compounds into which it could split, in meV per formula unit": {"r²SCAN+rVV10": 99.4, "PBEsol": 89.2, "LDA": 110.4, "HSE06": 83.8, "methods_agree_on_the_sign": "yes"}, "each_phase_in_r²SCAN+rVV10": {"perovskite": {"space_group": "P2_1", "a_b_c_A": [3.991, 3.987, 4.07], "volume_per_formula_unit_A3": 64.76, "mean_bond_A_and_coordination": {"Sr": [2.717, 9.3], "Zr": [2.077, 6.0], "Ti": [1.932, 5.2]}, "framework's_bonds": {"ideal": 48, "lost": 0, "new": 0}, "largest_shift_from_an_ideal_site_A": 0.35, "HSE06_gap_eV": 4.4}, "perovskite SrTiO₃": {"space_group": "Cc", "a_b_c_A": [3.899, 3.899, 3.894], "volume_per_formula_unit_A3": 59.2, "mean_bond_A_and_coordination": {"Sr": [2.743, 11.7], "Ti": [1.949, 5.9]}, "framework's_bonds": {"ideal": 24, "lost": 0, "new": 0}, "largest_shift_from_an_ideal_site_A": 0.13, "HSE06_gap_eV": 3.49}, "perovskite SrZrO₃": {"space_group": "Pnma", "a_b_c_A": [4.103, 4.103, 4.095], "volume_per_formula_unit_A3": 68.93, "mean_bond_A_and_coordination": {"Sr": [2.671, 7.8], "Zr": [2.097, 6.0]}, "framework's_bonds": {"ideal": 24, "lost": 0, "new": 0}, "largest_shift_from_an_ideal_site_A": 0.45, "HSE06_gap_eV": 5.35}}, "run_times": ["a search with the learned potential PET-MAD, 4 runs (20 to 40 atoms): 70 to 417 s each on 16 vCPUs (AMD EPYC).", "PBEsol relaxation in VASP, 11 runs (40 atoms): 305 to 1,272 s each on 32 vCPUs (AMD EPYC, Intel Xeon).", "PBEsol forces on displaced atoms in VASP, 4 runs (40 atoms): 1,740 to 2,394 s each on 32 vCPUs (AMD EPYC).", "r²SCAN+rVV10 relaxation in VASP (40 atoms): 1,273 s on 32 vCPUs (AMD EPYC).", "PBEsol permittivity and Born charges by perturbation theory in VASP, 2 runs (40 atoms): 2,019 to 2,411 s each on 32 vCPUs (AMD EPYC).", "r²SCAN+rVV10 forces on displaced atoms in VASP, 6 runs (40 atoms): 989 to 2,572 s each on 32 vCPUs (AMD EPYC, Intel Xeon).", "r²SCAN+rVV10 relaxation under constant forces in VASP (40 atoms): 1,850 s on 32 vCPUs (AMD EPYC).", "r²SCAN+rVV10 levels on a fine mesh in VASP (40 atoms): 710 s on 32 vCPUs (Intel Xeon).", "PBEsol relaxation under constant forces in VASP (40 atoms): 276 s on 32 vCPUs (Intel Xeon).", "PBEsol levels on a fine mesh in VASP, 2 runs (40 atoms): 749 to 850 s each on 32 vCPUs (AMD EPYC).", "LDA relaxation in VASP (40 atoms): 405 s on 32 vCPUs (AMD EPYC).", "LDA forces on displaced atoms in VASP, 2 runs (40 atoms): 289 to 1,766 s each on 32 vCPUs (AMD EPYC).", "LDA permittivity and Born charges by perturbation theory in VASP (40 atoms): 3,116 s on 32 vCPUs (Intel Xeon).", "LDA relaxation under constant forces in VASP (40 atoms): 307 s on 32 vCPUs (AMD EPYC).", "LDA levels on a fine mesh in VASP (40 atoms): 401 s on 32 vCPUs (Intel Xeon).", "HSE06 single point in VASP, 3 runs (20 to 40 atoms): 371 to 1,110 s each on 32 vCPUs (AMD EPYC).", "dielectric-dependent hybrid single point in VASP (40 atoms): 920 s on 32 vCPUs (AMD EPYC).", "PBEsol relaxation in VASP, 4 runs (20 atoms): 110 to 316 s each on 16 vCPUs (AMD EPYC).", "PBEsol forces on displaced atoms in VASP, 4 runs (20 atoms): 511 to 1,289 s each on 16 vCPUs (AMD EPYC, Intel Xeon).", "r²SCAN+rVV10 relaxation in VASP, 3 runs (20 atoms): 293 to 1,237 s each on 16 vCPUs (AMD EPYC).", "PBEsol permittivity and Born charges by perturbation theory in VASP, 2 runs (20 atoms): 721 to 1,308 s each on 16 vCPUs (AMD EPYC).", "r²SCAN+rVV10 forces on displaced atoms in VASP, 5 runs (20 atoms): 593 to 840 s each on 16 vCPUs (AMD EPYC, Intel Xeon).", "LDA relaxation in VASP, 2 runs (20 atoms): 265 to 856 s each on 16 vCPUs (AMD EPYC).", "LDA forces on displaced atoms in VASP, 4 runs (20 atoms): 135 to 689 s each on 16 vCPUs (AMD EPYC).", "PBEsol levels on a fine mesh in VASP, 2 runs (20 atoms): 176 to 223 s each on 16 vCPUs (AMD EPYC)."]}